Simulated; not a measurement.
{"material": "R-3m KLaTe₂(0001) on R3m InSe(0001)", "family": "junctions of semiconductors and insulators", "design": {"substrate": "InSe R3m", "film": "KLaTe2", "fit": 1}, "method": "One abrupt interface between two stoichiometric slabs in vacuum, at 0 K, with the film strained to the substrate. Indices are on the axes of each space group's standard setting. Each crystal was relaxed beforehand in r²SCAN+rVV10 in VASP. The learned potential PET-MAD ranked its faces and endings, and with D3 chose the arrangement, and but for magnetic metals and some other magnets set the film's thinning and inner displacements and each slab's far face, which DFT holds as they are. r²SCAN+rVV10 in our DFT code (PAW, 480 eV, dipole correction) relaxed up to 6 Å on each side of the interface, and the same atoms of each slab alone, for up to three pairs of endings. The values are those of the pair with the highest work of separation less the cost of its two cuts, which is the potential's less what the bare slabs gain in DFT. Band edges are those of the unstrained bulk crystals in HSE06, plus any spin–orbit shift from r²SCAN in VASP, lined up by the atoms' potentials in each slab's middle, and followed to the interface along any field there.", "check_against_measurements": {"summary": "The valence offsets were compared with published measurements on 103 pairs, whatever face was measured, and the conduction offsets on 40, many of them derived from measured gaps. They were 0.91 and 0.93 eV off (root mean square). Half of the valence offsets were within 0.38 eV, but 19 missed by over 1 eV, and the worst by 3.9 eV. Sorted afterwards, those with a face that is said to be made neutral by a partly filled plane, or with a warning of a field, did no better than predicting no change, and those with a gap of over 6 eV were about 1.2 eV off. The work and the dipole are unchecked. About a fifth of the library was added after this comparison: most of its magnets, ordered alloys and semimetals, every crystal of over 24 atoms, and those with Pr, Nd or a noble gas.", "properties": {"valence offset": {"bar": "missed, with a mean error in a change of 0.92 eV, against a bar of 0.35 and 1.76 for predicting no change", "least_change_taken_as_resolved": "0.95 eV"}, "conduction offset": {"bar": "missed, with a mean error in a change of 0.70 eV, against a bar of 0.35 and 1.42 for predicting no change", "least_change_taken_as_resolved": "0.95 eV"}}}, "known_limit": "Our DFT code often warns that a k-mesh, which is shifted off Γ, lacks the crystal's symmetry. For 107 bulk crystals with that warning, the HSE06 gaps were within 0.1 eV of VASP's. Its effect on the slabs is untested.", "warnings": ["Nothing tests how far the two crystals would react in time, or whether this interface could be grown. Other faces, endings or oxygen contents can give very different values."], "caution": "Some of these results are doubtful; see the notes after them.", "substrate": {"formula": "InSe", "space_group": "R3m", "lattice_lengths_A": [4.022, 4.022, 25.297], "face": "(0001)", "cells_in_the_ending": 1, "outer_planes_before_relaxing": "Se, In at 1.3 Å", "on_the_relaxed_bare_face": "each element's outermost atom lies at a depth of 0.0 Å for Se and 1.3 Å for In", "hse06_gap_eV": 1.12, "r2scan_rvv10_gap_without_spin_orbit_coupling_eV": 0.8, "spin_orbit_coupling_included": true, "bare_ionisation_energy_eV": 5.68, "bare_electron_affinity_eV": 4.55}, "film": {"formula": "KLaTe2", "space_group": "R-3m", "lattice_lengths_A": [4.692, 4.692, 24.261], "face": "(0001)", "cells_in_the_ending": 2, "outer_planes_before_relaxing": "K, Te₂ at 2.3 Å", "on_the_relaxed_bare_face": "each element's outermost atom lies at a depth of 0.0 Å for K, 1.9 Å for Te and 3.7 Å for La", "note": "The lattice lengths are the unstrained crystal's, and the bare levels the strained film's.", "hse06_gap_eV": 1.96, "r2scan_rvv10_gap_without_spin_orbit_coupling_eV": 1.93, "spin_orbit_coupling_included": true, "bare_ionisation_energy_eV": 2.52, "bare_electron_affinity_eV": 0.56}, "fit": "6 cells of KLaTe₂(0001) on 8 of InSe(0001), with [1-100] along [1-210], in 112.1 Å² and 168 atoms; the film is strained by −1.0% and −1.0% in the plane and +0.9% along its normal", "values": {"valence_offset_eV": 1.55, "conduction_offset_eV": 2.39, "work_of_separation_J_per_m2": 0.2, "shortest_distance_across_A": 3.18, "interface_dipole_eV": -1.6, "alignment": "a broken gap (type III), with the lower conduction edge in InSe and the higher valence edge in KLaTe₂"}, "standard_errors": {"valence_offset_eV": 0.2, "conduction_offset_eV": 0.2, "interface_dipole_eV": 0.2}, "definitions": {"valence_offset_eV": "The film's valence edge less the substrate's.", "conduction_offset_eV": "The film's conduction edge less the substrate's.", "work_of_separation_J_per_m2": "The energy to part the interface into two relaxed slabs, with the film still strained.", "shortest_distance_across_A": "The shortest distance between an atom of the substrate and one of the film.", "interface_dipole_eV": "How far joining raises the film's levels against the substrate's, from where a common vacuum level puts them.", "standard_errors": "Rough allowances for tied endings, a field in a slab, charge in r²SCAN's bands or a semimetal's gap on the k-mesh. They aren't statistical, and leave out the method's own error."}, "search": ["the learned potential PET-MAD, with D3's dispersion, relaxed 32 placings, and has a work of separation of 0.37 J/m² for this one", "InSe ends, before relaxing and in one cell of its face, in Se, In at 1.3 Å", "KLaTe₂(0001) is made neutral by a partly filled outer plane, and ends, before relaxing and in 2 cells of its face, in K, Te₂ at 2.3 Å"], "other_endings": [], "bonding": "shortest distance across 3.18 Å (K–Se, the film's atom first); contacts within 1.17 times their covalent radii and 0.7 Å of both atoms' shortest: K–Se 6.2 per nm² at 3.18–3.73 Å", "structure": {"cell_A": [[8.044, 0.0, 0.0], [0.0, 13.933, 0.0], [0.0, 0.0, 64.0]], "symbols": "Se In In Se Se In In Se Se In In Se Se In In Se Se In In Se Se In In Se Se In In Se Se In In Se Se In In Se Se In In Se Se In In Se Se In In Se Se In In Se Se In In Se Se In In Se Se In In Se Se In In Se Se In In Se Se In In Se Se In In Se Se In In Se Se In In Se Se In In Se Se In In Se K Te Te La La Te Te K K Te Te La La Te Te K K Te Te La La Te Te K K Te Te La La Te Te K K Te Te La La Te Te K K Te Te La La Te Te K K Te Te La La Te Te K K Te Te La La Te Te K K Te Te La La Te Te K", "substrate_atoms": 96, "positions_from_the_learned_potential_A": [[2.02, 3.49, 7.57], [0.0, 2.33, 8.84], [8.04, 2.32, 11.64], [4.02, 0.0, 12.91], [8.04, 2.32, 16.01], [2.01, 1.16, 17.28], [2.01, 1.16, 20.07], [8.04, 2.32, 21.34], [2.01, 1.16, 24.44], [8.04, 13.93, 25.72], [6.09, 3.47, 28.51], [2.02, 1.14, 29.82], [6.04, 3.49, 7.57], [4.03, 2.33, 8.84], [4.02, 2.32, 11.64], [8.04, 0.0, 12.91], [4.02, 2.32, 16.01], [6.03, 1.16, 17.28], [6.03, 1.16, 20.07], [4.02, 2.32, 21.34], [6.03, 1.16, 24.44], [4.02, 0.0, 25.68], [1.98, 3.47, 28.51], [6.03, 1.15, 29.82], [4.03, 6.97, 7.57], [2.02, 5.81, 8.84], [2.01, 5.81, 11.64], [6.03, 3.48, 12.91], [2.01, 5.81, 16.01], [4.02, 4.64, 17.28], [4.02, 4.64, 20.07], [2.01, 5.81, 21.34], [4.02, 4.64, 24.44], [2.01, 3.48, 25.71], [0.0, 6.92, 28.54], [4.03, 4.63, 29.79], [2.02, 10.46, 7.57], [0.0, 9.29, 8.84], [8.04, 9.29, 11.64], [4.02, 6.97, 12.91], [8.04, 9.29, 16.01], [2.01, 8.13, 17.28], [2.01, 8.13, 20.07], [8.04, 9.29, 21.34], [2.01, 8.13, 24.44], [8.04, 6.97, 25.72], [6.12, 10.42, 28.48], [2.03, 8.11, 29.82], [0.0, 6.97, 7.57], [6.04, 5.81, 8.84], [6.03, 5.81, 11.64], [2.01, 3.48, 12.91], [6.03, 5.81, 16.01], [0.0, 4.64, 17.28], [8.04, 4.64, 20.07], [6.03, 5.81, 21.34], [8.04, 4.64, 24.44], [6.04, 3.49, 25.71], [4.03, 6.98, 28.47], [0.01, 4.62, 29.88], [6.04, 10.46, 7.57], [4.03, 9.29, 8.84], [4.02, 9.29, 11.64], [8.04, 6.97, 12.91], [4.02, 9.29, 16.01], [6.03, 8.13, 17.28], [6.03, 8.13, 20.07], [4.02, 9.29, 21.34], [6.03, 8.13, 24.44], [4.02, 6.96, 25.69], [1.95, 10.42, 28.48], [6.02, 8.11, 29.83], [4.03, 0.01, 7.57], [2.02, 12.78, 8.84], [2.01, 12.77, 11.64], [6.03, 10.45, 12.91], [2.01, 12.77, 16.01], [4.02, 11.61, 17.28], [4.02, 11.61, 20.07], [2.01, 12.77, 21.34], [4.02, 11.61, 24.44], [2.0, 10.45, 25.69], [0.0, 13.88, 28.54], [4.03, 11.62, 29.61], [0.0, 0.01, 7.57], [6.04, 12.78, 8.84], [6.03, 12.77, 11.64], [2.01, 10.45, 12.91], [6.03, 12.77, 16.01], [0.0, 11.61, 17.28], [8.04, 11.61, 20.07], [6.03, 12.77, 21.34], [8.04, 11.61, 24.44], [6.04, 10.44, 25.7], [4.03, 0.07, 28.44], [0.01, 11.58, 29.88], [4.02, 2.16, 56.43], [6.7, 2.16, 54.5], [2.63, 13.77, 54.52], [1.29, 2.16, 52.72], [5.36, 13.77, 52.71], [3.99, 2.16, 50.92], [8.01, 13.77, 50.92], [2.65, 13.77, 48.64], [6.67, 2.16, 48.64], [5.34, 13.77, 46.36], [1.31, 2.16, 46.36], [8.02, 13.77, 44.56], [3.99, 2.16, 44.56], [2.65, 13.77, 42.76], [6.67, 2.16, 42.76], [1.31, 2.16, 40.48], [5.33, 13.77, 40.48], [3.99, 2.16, 38.2], [8.02, 13.77, 38.2], [6.7, 2.17, 36.36], [2.63, 13.78, 36.4], [1.32, 2.16, 34.65], [5.34, 13.8, 34.64], [3.98, 2.2, 32.48], [4.02, 6.8, 56.43], [6.7, 6.8, 54.5], [2.63, 4.48, 54.52], [1.29, 6.8, 52.72], [5.36, 4.48, 52.71], [3.99, 6.81, 50.92], [8.01, 4.48, 50.92], [2.65, 4.48, 48.64], [6.67, 6.8, 48.64], [5.34, 4.48, 46.36], [1.31, 6.81, 46.36], [8.02, 4.48, 44.56], [3.99, 6.81, 44.56], [2.65, 4.48, 42.76], [6.67, 6.81, 42.76], [1.31, 6.8, 40.48], [5.33, 4.48, 40.48], [3.99, 6.81, 38.2], [8.02, 4.48, 38.2], [6.71, 6.8, 36.36], [2.64, 4.48, 36.39], [1.32, 6.8, 34.64], [5.33, 4.49, 34.63], [3.99, 6.82, 32.5], [4.02, 11.44, 56.43], [6.7, 11.45, 54.5], [2.63, 9.12, 54.52], [1.29, 11.45, 52.72], [5.36, 9.12, 52.71], [3.99, 11.45, 50.92], [8.01, 9.13, 50.92], [2.65, 9.13, 48.64], [6.67, 11.45, 48.64], [5.34, 9.13, 46.36], [1.31, 11.45, 46.36], [8.02, 9.13, 44.56], [3.99, 11.45, 44.56], [2.65, 9.13, 42.76], [6.67, 11.45, 42.76], [1.31, 11.45, 40.48], [5.33, 9.13, 40.48], [3.99, 11.45, 38.2], [8.02, 9.13, 38.2], [6.69, 11.45, 36.37], [2.63, 9.12, 36.4], [1.29, 11.45, 34.68], [5.34, 9.1, 34.65], [3.97, 11.44, 32.73]], "relaxed_positions_A": [[2.02, 3.49, 7.57], [0.0, 2.33, 8.84], [8.04, 2.32, 11.64], [4.02, 0.0, 12.91], [8.04, 2.32, 16.01], [2.01, 1.16, 17.28], [2.01, 1.16, 20.07], [8.04, 2.32, 21.34], [2.01, 1.16, 24.44], [8.04, 13.93, 25.72], [6.07, 3.49, 28.51], [2.01, 1.16, 29.79], [6.04, 3.49, 7.57], [4.03, 2.33, 8.84], [4.02, 2.32, 11.64], [8.04, 0.0, 12.91], [4.02, 2.32, 16.01], [6.03, 1.16, 17.28], [6.03, 1.16, 20.07], [4.02, 2.32, 21.34], [6.03, 1.16, 24.44], [4.02, 0.01, 25.68], [1.97, 3.49, 28.51], [6.03, 1.16, 29.79], [4.03, 6.97, 7.57], [2.02, 5.81, 8.84], [2.01, 5.81, 11.64], [6.03, 3.48, 12.91], [2.01, 5.81, 16.01], [4.02, 4.64, 17.28], [4.02, 4.64, 20.07], [2.01, 5.81, 21.34], [4.02, 4.64, 24.44], [2.01, 3.48, 25.71], [-0.0, 6.93, 28.54], [4.02, 4.64, 29.75], [2.02, 10.46, 7.57], [0.0, 9.29, 8.84], [8.04, 9.29, 11.64], [4.02, 6.97, 12.91], [8.04, 9.29, 16.01], [2.01, 8.13, 17.28], [2.01, 8.13, 20.07], [8.04, 9.29, 21.34], [2.01, 8.13, 24.44], [8.04, 6.96, 25.73], [6.11, 10.42, 28.48], [2.02, 8.12, 29.79], [0.0, 6.97, 7.57], [6.04, 5.81, 8.84], [6.03, 5.81, 11.64], [2.01, 3.48, 12.91], [6.03, 5.81, 16.01], [0.0, 4.64, 17.28], [8.04, 4.64, 20.07], [6.03, 5.81, 21.34], [8.04, 4.64, 24.44], [6.04, 3.48, 25.71], [4.02, 6.99, 28.47], [0.0, 4.63, 29.84], [6.04, 10.46, 7.57], [4.03, 9.29, 8.84], [4.02, 9.29, 11.64], [8.04, 6.97, 12.91], [4.02, 9.29, 16.01], [6.03, 8.13, 17.28], [6.03, 8.13, 20.07], [4.02, 9.29, 21.34], [6.03, 8.13, 24.44], [4.02, 6.97, 25.69], [1.95, 10.42, 28.48], [6.03, 8.12, 29.79], [4.03, 0.01, 7.57], [2.02, 12.78, 8.84], [2.01, 12.77, 11.64], [6.03, 10.45, 12.91], [2.01, 12.77, 16.01], [4.02, 11.61, 17.28], [4.02, 11.61, 20.07], [2.01, 12.77, 21.34], [4.02, 11.61, 24.44], [2.0, 10.45, 25.7], [-0.0, 13.89, 28.53], [4.03, 11.62, 29.59], [0.0, 0.01, 7.57], [6.04, 12.78, 8.84], [6.03, 12.77, 11.64], [2.01, 10.45, 12.91], [6.03, 12.77, 16.01], [0.0, 11.61, 17.28], [8.04, 11.61, 20.07], [6.03, 12.77, 21.34], [8.04, 11.61, 24.44], [6.04, 10.44, 25.7], [4.02, 0.07, 28.45], [0.01, 11.59, 29.84], [4.02, 2.16, 56.41], [6.7, 2.17, 54.47], [2.64, 13.77, 54.5], [1.29, 2.16, 52.69], [5.36, 13.77, 52.68], [3.99, 2.17, 50.9], [8.02, 13.78, 50.9], [2.65, 13.78, 48.62], [6.68, 2.17, 48.62], [5.34, 13.78, 46.34], [1.31, 2.17, 46.34], [8.02, 13.78, 44.54], [4.0, 2.17, 44.54], [2.65, 13.78, 42.73], [6.68, 2.17, 42.73], [1.31, 2.17, 40.45], [5.34, 13.78, 40.45], [4.0, 2.17, 38.17], [8.02, 13.78, 38.17], [6.7, 2.17, 36.36], [2.63, 13.79, 36.36], [1.29, 2.17, 34.55], [5.37, 13.8, 34.57], [4.0, 2.19, 32.56], [4.02, 6.81, 56.41], [6.7, 6.81, 54.47], [2.64, 4.49, 54.5], [1.29, 6.81, 52.69], [5.36, 4.49, 52.68], [3.99, 6.81, 50.9], [8.02, 4.49, 50.9], [2.65, 4.49, 48.62], [6.68, 6.81, 48.62], [5.34, 4.49, 46.34], [1.31, 6.81, 46.34], [8.02, 4.49, 44.54], [4.0, 6.81, 44.54], [2.65, 4.49, 42.73], [6.68, 6.81, 42.73], [1.31, 6.81, 40.45], [5.34, 4.49, 40.45], [4.0, 6.81, 38.17], [8.02, 4.49, 38.17], [6.7, 6.8, 36.37], [2.64, 4.49, 36.35], [1.29, 6.81, 34.55], [5.37, 4.49, 34.55], [4.0, 6.82, 32.57], [4.02, 11.45, 56.41], [6.7, 11.45, 54.47], [2.64, 9.13, 54.5], [1.29, 11.45, 52.69], [5.36, 9.13, 52.68], [3.99, 11.46, 50.9], [8.02, 9.13, 50.9], [2.65, 9.13, 48.62], [6.68, 11.45, 48.62], [5.34, 9.13, 46.34], [1.31, 11.46, 46.34], [8.02, 9.13, 44.54], [4.0, 11.46, 44.54], [2.65, 9.13, 42.73], [6.68, 11.46, 42.73], [1.31, 11.45, 40.45], [5.34, 9.13, 40.45], [4.0, 11.46, 38.17], [8.02, 9.13, 38.17], [6.68, 11.46, 36.38], [2.63, 9.13, 36.36], [1.26, 11.45, 34.58], [5.37, 9.11, 34.59], [3.98, 11.44, 32.76]], "largest_force_eV_per_A": 0.019}, "notes_on_the_results": {"warnings": ["The slab of InSe carries a field, by which its levels are put 0.14 eV lower at the interface than in its middle. The values are less sure for that.", "KLaTe₂'s bare levels, and so the dipole, are those of its partly filled plane, and may be far from a real surface's. So may the line-up, where the crystals hardly bond.", "In r²SCAN's narrower gaps the two crystals' bands overlap, so charge that passes between them may make the offsets too small."]}, "run_times": ["structure search with the learned potential PET-MAD and D3 (168 atoms): 237 s on 16 vCPUs (AMD EPYC).", "r²SCAN+rVV10 potentials and edges of a bulk crystal in our DFT code, 2 runs (4 atoms): 5 to 8 s each on 16 vCPUs (AMD EPYC, Intel Xeon).", "HSE06 band edges of a bulk crystal in our DFT code, 2 runs (4 atoms): 9 to 13 s each on 16 vCPUs (AMD EPYC).", "r²SCAN+rVV10 relaxation of a slab in our DFT code, 3 runs (72 to 168 atoms): 103 to 1,994 s each on 16 vCPUs (Intel Xeon).", "r²SCAN+rVV10 single point of a slab in our DFT code, 3 runs (72 to 168 atoms): 147 to 619 s each on 16 vCPUs (Intel Xeon)."]}